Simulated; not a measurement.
{"material": "Pm-3m TbHg(100) on Pnna GeAsSe(001)", "family": "metals on semiconductors and insulators", "design": {"substrate": "GeAsSe", "film": "TbHg", "fit": 1}, "method": "One abrupt interface between two stoichiometric slabs in vacuum, at 0 K, with the film strained to the substrate. Indices are on the axes of each space group's standard setting. Each crystal was relaxed beforehand in r²SCAN+rVV10 in VASP. The learned potential PET-MAD ranked its faces and endings, and with D3 chose the arrangement, and but for magnetic metals and some other magnets set the film's thinning and inner displacements and each slab's far face, which DFT holds as they are. r²SCAN+rVV10 in our DFT code (PAW, 480 eV, dipole correction) relaxed up to 6 Å on each side of the interface, and the same atoms of each slab alone, for up to three pairs of endings. The values are those of the pair with the highest work of separation less the cost of its two cuts, which is the potential's less what the bare slabs gain in DFT. Band edges are those of the unstrained bulk crystals in HSE06, plus any spin–orbit shift from r²SCAN in VASP, lined up by the atoms' potentials in each slab's middle, and followed to the interface along any field there.", "check_against_measurements": {"summary": "The barriers were compared with published measurements on 249 pairs, whatever face was measured and with a pair's two barriers related by its measured gap, and were 0.45 eV off for electrons and 0.53 for holes (root mean square), with the largest misses on wide gaps. Their differences between two substrates under one metal beat predicting none, though for electrons only narrowly without the gaps of over 5 eV, but those between two metals on one substrate didn't: they were 0.44 eV off against 0.38, though 70% of those measured at 0.2 eV or more had the right sign. The works were compared with those of 62 pairs, mostly from liquid drops on ceramics or glass and then raised by 28% (the median by which the solid metals' calculated surface energies exceed their liquids' measured surface tensions), and were 0.76 J/m² too high on average, most of all on nitrides, SiC and diamond, and their differences were worse than predicting none (1.04 against 0.54 J/m²). The dipole is unchecked. Where two metals' barriers were calculated to differ by 0.65 eV or more, the measured difference was typically a third of that, so a ranking of metals is the calculation's, and may not hold in real contacts. The 25 electron barriers that were calculated at 0.6 eV or less, with 1.5 eV or more for holes, were 0.5 eV too low on average. About a fifth of the library was added after this comparison: most of its magnets, ordered alloys and semimetals, every crystal of over 24 atoms, and those with Pr, Nd or a noble gas. Eleven electron barriers with those metals, seven of them Cr's, were then 0.77 eV off, or 0.43 without Cr on BN, which was 2.2 eV too low. Three more were stopped unfinished.", "properties": {"electron barrier": {"bar": "missed, with an error in a change of substrate of 0.63 eV, against a bar of 0.40 and 1.31 for predicting no change", "least_change_taken_as_resolved": "0.65 eV"}, "hole barrier": {"bar": "missed, with an error in a change of substrate of 0.80 eV, against a bar of 0.40 and 1.71 for predicting no change", "least_change_taken_as_resolved": "0.8 eV"}}, "failed": {"a barrier's change between two metals on one substrate": "an error of 0.44 eV, against a bar of 0.40 and 0.38 for predicting no change", "work of separation": "an error in a change of 1.04 J/m², against a bar of 0.45 and 0.54 for predicting no change"}}, "known_limit": "Against measurements of liquid metals on crystals with a gap, this method's works of separation did worse than predicting no change. They are those of ideal, clean faces, and can be many times the measured ones, above all on diamond, SiC and nitrides. Where our DFT code holds a lanthanide's 4f shell in the core, it uses pslibrary's PAW files with an added f projector. That projector was set by agreement with VASP, so a repeat in VASP isn't wholly independent.", "warnings": ["The 4f electrons of Tb are held in the core, as for a trivalent atom, by pslibrary's PAW files with an added f projector that was set by agreement with VASP.", "Nothing tests how far the two crystals would react in time, or whether this interface could be grown. Other faces, endings or oxygen contents can give very different values."], "caution": "Some of these results are doubtful; see the notes after them.", "substrate": {"formula": "GeAsSe", "space_group": "Pnna", "lattice_lengths_A": [5.091, 10.189, 11.843], "face": "(001)", "cells_in_the_ending": 1, "outer_planes_before_relaxing": "As₂Se₂, Ge₃ at 1.6 Å, Ge at 1.8 Å", "on_the_relaxed_bare_face": "each element's outermost atom lies at a depth of 0.0 Å for Se, 0.3 Å for As and 1.5 Å for Ge", "hse06_gap_eV": 2.28, "r2scan_rvv10_gap_without_spin_orbit_coupling_eV": 1.83, "spin_orbit_coupling_included": true, "bare_ionisation_energy_eV": 6.04, "bare_electron_affinity_eV": 3.76}, "film": {"formula": "TbHg", "space_group": "Pm-3m", "lattice_lengths_A": [3.695, 3.695, 3.695], "face": "(100)", "cells_in_the_ending": 1, "outer_planes_before_relaxing": "Tb, Hg at 1.8 Å", "on_the_relaxed_bare_face": "each element's outermost atom lies at a depth of 0.0 Å for Tb and 1.7 Å for Hg", "note": "The lattice lengths are the unstrained crystal's, and the bare levels the strained film's.", "bare_work_function_eV": 3.36}, "fit": "4 cells of TbHg(100) on 1 of GeAsSe(001), with [011] along [100], in 51.9 Å² and 80 atoms; the film is strained by −2.5% and −2.6% in the plane and +3.2% along its normal", "values": {"electron_barrier_eV": 1.42, "hole_barrier_eV": 0.85, "work_of_separation_J_per_m2": 3.23, "shortest_distance_across_A": 2.77, "interface_dipole_eV": -1.83}, "standard_errors": {}, "definitions": {"electron_barrier_eV": "The substrate's conduction edge less the Fermi level.", "hole_barrier_eV": "The Fermi level less the substrate's valence edge.", "work_of_separation_J_per_m2": "The energy to part the interface into two relaxed slabs, with the film still strained.", "shortest_distance_across_A": "The shortest distance between an atom of the substrate and one of the film.", "interface_dipole_eV": "How far joining raises the film's levels against the substrate's, from where a common vacuum level puts them."}, "search": ["the learned potential PET-MAD, with D3's dispersion, relaxed 32 placings of 2 pairs of endings, and has a work of separation of 3.23 J/m² for this one", "GeAsSe ends, before relaxing and in one cell of its face, in As₂Se₂, Ge₃ at 1.6 Å, Ge at 1.8 Å", "TbHg ends, before relaxing and in one cell of its face, in Tb, Hg at 1.8 Å", "the potential has no spin, and was given Y in place of Tb"], "other_endings": [], "bonding": "shortest distance across 2.77 Å (Tb–Se, the film's atom first); contacts within 1.17 times their covalent radii and 0.7 Å of both atoms' shortest: Tb–Se 15.4 per nm² at 2.77–2.83 Å, Tb–As 15.4 per nm² at 2.79–2.85 Å, Tb–Ge 1.9 per nm² at 3.31 Å", "structure": {"cell_A": [[5.091, 0.0, 0.0], [0.0, 10.189, 0.0], [0.0, 0.0, 50.4]], "symbols": "Se Se As As Ge Ge Ge Ge As As Se Se Se Se As As Ge Ge Ge Ge As As Se Se Se Se As As Ge Ge Ge Ge As As Se Se Se Se As As Ge Ge Ge Ge As As Se Se Hg Tb Hg Tb Hg Tb Hg Tb Hg Tb Hg Tb Hg Tb Hg Tb Hg Tb Hg Tb Hg Tb Hg Tb Hg Tb Hg Tb Hg Tb Hg Tb", "substrate_atoms": 48, "positions_from_the_learned_potential_A": [[4.74, 1.58, 7.11], [2.9, 8.61, 7.11], [0.4, 5.96, 7.39], [2.15, 4.23, 7.39], [3.82, 10.19, 8.6], [1.52, 7.64, 8.79], [1.03, 2.56, 8.79], [3.82, 5.1, 8.99], [0.41, 9.31, 10.19], [2.15, 0.88, 10.19], [4.72, 3.49, 10.47], [2.92, 6.7, 10.47], [0.36, 6.69, 13.09], [2.18, 3.5, 13.09], [4.69, 0.87, 13.33], [2.95, 9.32, 13.33], [1.27, 5.09, 14.58], [3.6, 2.55, 14.75], [4.04, 7.64, 14.75], [1.27, 0.0, 14.93], [4.69, 4.22, 16.18], [2.95, 5.97, 16.18], [0.36, 8.6, 16.41], [2.18, 1.59, 16.41], [4.73, 1.59, 19.01], [2.91, 8.6, 19.01], [0.4, 5.97, 19.25], [2.15, 4.22, 19.25], [3.82, 0.0, 20.5], [1.5, 7.64, 20.67], [1.05, 2.55, 20.67], [3.82, 5.09, 20.85], [0.4, 9.32, 22.1], [2.15, 0.87, 22.1], [4.73, 3.5, 22.34], [2.91, 6.69, 22.34], [0.32, 6.58, 24.95], [2.35, 3.58, 25.03], [4.74, 0.79, 25.32], [2.84, 9.44, 25.04], [0.68, 4.67, 26.35], [4.03, 2.85, 26.54], [3.28, 7.16, 26.02], [0.98, 9.38, 26.67], [3.67, 2.95, 28.94], [1.14, 5.49, 28.61], [3.67, 8.17, 28.64], [1.17, 0.56, 28.88], [1.12, 0.51, 43.29], [3.67, 0.51, 41.55], [1.12, 0.53, 39.64], [3.67, 0.52, 37.72], [1.12, 0.52, 35.81], [3.67, 0.5, 33.93], [1.13, 0.53, 32.2], [3.7, 0.42, 30.08], [1.12, 5.61, 43.29], [3.67, 5.61, 41.55], [1.12, 5.62, 39.64], [3.67, 5.61, 37.72], [1.12, 5.61, 35.81], [3.67, 5.6, 33.87], [1.12, 5.66, 32.06], [3.68, 5.59, 29.86], [3.67, 3.06, 43.29], [1.12, 3.06, 41.55], [3.67, 3.07, 39.64], [1.12, 3.07, 37.72], [3.67, 3.07, 35.81], [1.12, 3.09, 33.93], [3.67, 3.05, 32.16], [1.13, 3.07, 30.1], [3.67, 8.16, 43.29], [1.12, 8.16, 41.55], [3.67, 8.17, 39.64], [1.12, 8.16, 37.72], [3.67, 8.16, 35.81], [1.12, 8.14, 33.86], [3.66, 8.13, 32.11], [1.12, 8.07, 29.67]], "relaxed_positions_A": [[4.74, 1.58, 7.11], [2.9, 8.61, 7.11], [0.4, 5.96, 7.39], [2.15, 4.23, 7.39], [3.82, 10.19, 8.6], [1.52, 7.64, 8.79], [1.03, 2.56, 8.79], [3.82, 5.1, 8.99], [0.41, 9.31, 10.19], [2.15, 0.88, 10.19], [4.72, 3.49, 10.47], [2.92, 6.7, 10.47], [0.36, 6.69, 13.09], [2.18, 3.5, 13.09], [4.69, 0.87, 13.33], [2.95, 9.32, 13.33], [1.27, 5.09, 14.58], [3.6, 2.55, 14.75], [4.04, 7.64, 14.75], [1.27, 0.0, 14.93], [4.69, 4.22, 16.18], [2.95, 5.97, 16.18], [0.36, 8.6, 16.41], [2.18, 1.59, 16.41], [4.73, 1.59, 19.01], [2.91, 8.6, 19.01], [0.4, 5.97, 19.25], [2.15, 4.22, 19.25], [3.82, 0.0, 20.5], [1.5, 7.64, 20.67], [1.05, 2.55, 20.67], [3.82, 5.09, 20.85], [0.4, 9.32, 22.1], [2.15, 0.87, 22.1], [4.73, 3.5, 22.34], [2.91, 6.69, 22.34], [0.33, 6.59, 24.97], [2.33, 3.51, 25.03], [4.73, 0.73, 25.3], [2.84, 9.36, 25.0], [0.68, 4.64, 26.32], [4.04, 2.81, 26.51], [3.29, 7.13, 26.08], [0.98, 9.31, 26.67], [3.65, 2.99, 28.92], [1.11, 5.54, 28.57], [3.66, 8.22, 28.65], [1.16, 0.57, 28.89], [1.11, 0.52, 43.25], [3.66, 0.52, 41.51], [1.12, 0.53, 39.6], [3.66, 0.52, 37.68], [1.12, 0.52, 35.77], [3.67, 0.51, 33.92], [1.12, 0.54, 32.2], [3.69, 0.45, 30.08], [1.11, 5.61, 43.25], [3.66, 5.61, 41.51], [1.12, 5.62, 39.6], [3.66, 5.62, 37.68], [1.12, 5.62, 35.77], [3.66, 5.61, 33.84], [1.12, 5.67, 32.05], [3.65, 5.64, 29.82], [3.66, 3.06, 43.25], [1.12, 3.06, 41.51], [3.66, 3.07, 39.6], [1.12, 3.07, 37.68], [3.66, 3.07, 35.77], [1.12, 3.1, 33.91], [3.66, 3.04, 32.16], [1.12, 3.11, 30.07], [3.66, 8.16, 43.25], [1.12, 8.16, 41.51], [3.66, 8.17, 39.6], [1.12, 8.16, 37.68], [3.66, 8.16, 35.77], [1.12, 8.15, 33.83], [3.66, 8.15, 32.11], [1.1, 8.1, 29.75]], "largest_force_eV_per_A": 0.015}, "notes_on_the_results": {"warnings": ["The joined cell has rearranged, moving an atom of As in GeAsSe by 2.0 Å, and another search could end elsewhere.", "The crystals have begun to react or mix, and the values include that. These atoms have lost at least half of their shortest bonds to their own crystal, and are bonded to the other: 2 As of GeAsSe (from Ge to Tb) and 2 Se of GeAsSe (from Ge to Tb)."]}, "run_times": ["structure search with the learned potential PET-MAD and D3 (80 atoms): 183 s on 16 vCPUs (AMD EPYC).", "r²SCAN+rVV10 potentials and edges of a bulk crystal in our DFT code (24 atoms): 32 s on 16 vCPUs (Intel Xeon).", "HSE06 band edges of a bulk crystal in our DFT code (24 atoms): 33 s on 60 vCPUs (Intel Xeon).", "r²SCAN+rVV10 relaxation of a slab in our DFT code, 3 runs (32 to 80 atoms): 30 to 339 s each on 16 vCPUs (AMD EPYC).", "r²SCAN+rVV10 single point of a slab in our DFT code, 3 runs (32 to 80 atoms): 28 to 254 s each on 16 vCPUs (AMD EPYC, Intel Xeon)."]}